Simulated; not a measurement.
{"property": "how strain changes a point defect's energies", "host": "zinc-blende GaAs", "formula": "GaAs", "defect": "Mo on a site of Ga", "symbol": "Mo_Ga", "method": "Plane-wave PAW DFT, in a supercell of 256 sites with one k-point away from Γ, Gaussian smearing of 0.01 eV and no symmetry, at 0 K and without vibrations, dispersion or spin–orbit coupling. Each charge starts from its own lowest site, structure and spin, which a search of many sites, rebonded shapes and random moves had found in r²SCAN and HSE06, without strain. Other low shapes or spins were tried again here, and any that came lower was taken. HSE06 relaxed the atoms to 0.005 eV/Å without strain, and to 0.01 at each strain of the series. DD-r²SCAN and r²SCAN each moved the atoms again, without strain. Each method has its own lattice and elastic constants, and its cutoff's middle is 390 eV in HSE06, 450 eV in DD-r²SCAN and 450 eV in r²SCAN. DD-r²SCAN is a dielectric-dependent global hybrid on r²SCAN, whose 8.6% of exact exchange is the inverse of r²SCAN's optical permittivity. G₀W₀ gives only the slope of the host's gap, on r²SCAN's orbitals and lattice and among 6×6×6 k-points, and warned that its gap or screening isn't converged. Each relaxed cell was searched for lower electronic states, with an open shell's net spin held. A strained one starts from the unstrained structure and magnetic order, so another form may come lower under strain. Dipoles come from the stress less the perfect supercell's, averaged over the defect's own symmetry. Charged formation energies have Kumagai and Oba's correction, with r²SCAN's static permittivity and its slope in the strain. Their dipoles take the band edge's own slope, in place of the program's estimated offset.", "known_error": "Against measurements, and as a share of their mean size, HSE06 missed the volumes of 12 dopants in Si, Ge, GaAs and diamond by 20% on average, the pressure shifts of 16 levels in Si, Ge, GaAs and InP by 19%, and the traceless dipoles of 6 defects in Si and diamond by 26%, with every clear sign right. Most of those levels' shifts are largely the band's own. No other host was checked, and so no oxide or nitride.", "definitions": "Strain and stress are positive in tension. The conventional cell's a lies along x and its b in the plane of x and y, and tensors are listed as xx, yy, zz, yz, xz and xy. The elastic dipole is minus the formation energy's slope in the strain, with the atoms' chemical potentials fixed. The relaxation volume is that energy's slope in the pressure, where 1 Å³ is 6.24 meV/GPa. It's the crystal's change of volume at a fixed number of sites. An atom's listed neighbours are only its nearest, and may leave out bonds that are over about a tenth longer. A charged defect's values depend on where its electrons go, and have the Fermi level tied to the valence band's top unless they name the conduction band. Where a strain splits either edge, dipoles and slopes take its mean, while the series takes the highest valence state and the lowest conduction one. Under biaxial strain the crystal is a film on the named plane with a free face, and under uniaxial stress a bar along the named direction with free sides, both by linear elasticity. Slopes are for the printed orientation under each equivalent plane or direction. The series takes at each sign the one that lowers the energy most, as if the defect could turn. Each charge is oriented and turned by itself, so the difference of two charges' printed slopes needn't be a level's.", "notes": ["At the charge 0: Another spin lay close in the search, so the spin is uncertain."], "host_crystal": {"space_group": "F-43m", "a_b_c_Å": {"HSE06": [5.684, 5.684, 5.684], "DD-r²SCAN": [5.658, 5.658, 5.658], "r²SCAN": [5.668, 5.668, 5.668]}, "volume_per_atom_Å3": {"HSE06": 22.95, "DD-r²SCAN": 22.64, "r²SCAN": 22.76}, "bulk_modulus_GPa": {"HSE06": 72, "DD-r²SCAN": 75, "r²SCAN": 72}, "elastic_constants_in_HSE06_GPa": {"C11": 117, "C12": 50, "C44": 60}, "band_gap_eV": {"HSE06": 1.28, "DD-r²SCAN": 1.4, "r²SCAN": 0.96}, "gap_under_pressure_meV_per_GPa": {"HSE06": 117.0, "DD-r²SCAN": 113.9, "r²SCAN": 110.7, "G₀W₀": 123.9}, "dipole_to_add_per_unit_charge_for_the_conduction_band_in_HSE06_eV": [8.4, 8.4, 8.4, 0.0, 0.0, 0.0]}, "states": [{"charge": 1, "net_spin_μB": 2, "structure_in_HSE06": {"point_group_within_0.04_Å": "-43m", "in_words": "One Mo has 4 As at 2.47 Å, and lies on a site of Ga, which in the perfect crystal has 4 neighbours at a mean 2.46 Å. The largest moments, in μB, are 1.74 on Mo.", "nearest_atoms_Å": ["Mo 0.00 0.00 0.00", "As -1.43 -1.43 -1.43", "As 1.43 1.43 -1.43", "As 1.43 -1.43 1.43", "As -1.43 1.43 1.43"]}, "Bader_charges_and_volumes_in_HSE06": "Mo +0.92 e and 20.2 Å³; the perfect host's As -0.82 e and 29.4 Å³; the perfect host's Ga +0.82 e and 16.5 Å³", "elastic_dipole_eV": {"HSE06": [2.2, 2.2, 2.2, 0.0, 0.0, 0.0], "DD-r²SCAN": [2.5, 2.5, 2.5, 0.0, 0.0, 0.0], "r²SCAN": [2.4, 2.4, 2.4, 0.0, 0.0, 0.0]}, "relaxation_volume_Å3": {"HSE06": 4.8, "DD-r²SCAN": 5.3, "r²SCAN": 5.4}, "relaxation_volume_with_the_Fermi_level_at_the_conduction_band_Å3": {"HSE06": 23.5, "DD-r²SCAN": 23.6, "r²SCAN": 23.1}, "slopes_of_the_formation_energy": {"meV_per_%_of_biaxial_strain": {"(0 0 1), (0 1 0), (1 0 0)": {"HSE06": -25, "DD-r²SCAN": -29, "r²SCAN": -28}}, "meV_per_%_of_strain_under_uniaxial_stress": {"[1 1 0], [1 -1 0], [1 0 -1], [0 1 1], [0 1 -1], [1 0 1]": {"HSE06": -12, "DD-r²SCAN": -14, "r²SCAN": -14}}}}, {"charge": 0, "net_spin_μB": 1, "structure_in_HSE06": {"point_group_within_0.04_Å": "-42m", "in_words": "One Mo has 4 As at 2.46 Å, and lies on a site of Ga, which in the perfect crystal has 4 neighbours at a mean 2.46 Å. The largest moments, in μB, are 0.85 on Mo.", "nearest_atoms_Å": ["Mo 0.00 0.00 0.00", "As -1.42 -1.42 -1.42", "As 1.42 1.42 -1.42", "As 1.42 -1.42 1.42", "As -1.42 1.42 1.42"]}, "Bader_charges_and_volumes_in_HSE06": "Mo +0.82 e and 20.5 Å³", "elastic_dipole_eV": {"HSE06": [0.8, 0.8, 1.9, 0.0, 0.0, 0.0], "DD-r²SCAN": [1.0, 1.0, 2.3, 0.0, 0.0, 0.0], "r²SCAN": [1.0, 1.0, 2.2, 0.0, 0.0, 0.0]}, "relaxation_volume_Å3": {"HSE06": 2.5, "DD-r²SCAN": 3.1, "r²SCAN": 3.0}, "slopes_of_the_formation_energy": {"meV_per_%_of_biaxial_strain": {"(0 0 1)": {"HSE06": 1, "DD-r²SCAN": -1, "r²SCAN": 0}, "(0 1 0), (1 0 0)": {"HSE06": -20, "DD-r²SCAN": -24, "r²SCAN": -23}}, "meV_per_%_of_strain_under_uniaxial_stress": {"[1 1 0], [1 -1 0]": {"HSE06": 0, "DD-r²SCAN": -1, "r²SCAN": 0}, "[1 0 -1], [0 1 1], [0 1 -1], [1 0 1]": {"HSE06": -10, "DD-r²SCAN": -12, "r²SCAN": -12}}}}, {"charge": -1, "net_spin_μB": 0, "structure_in_HSE06": {"point_group_within_0.04_Å": "-43m", "in_words": "One Mo has 4 As at 2.44 Å, and lies on a site of Ga, which in the perfect crystal has 4 neighbours at a mean 2.46 Å.", "nearest_atoms_Å": ["Mo 0.00 0.00 0.00", "As -1.41 -1.41 -1.41", "As 1.41 1.41 -1.41", "As 1.41 -1.41 1.41", "As -1.41 1.41 1.41"]}, "Bader_charges_and_volumes_in_HSE06": "Mo +0.69 e and 20.8 Å³", "elastic_dipole_eV": {"HSE06": [0.9, 0.9, 0.9, 0.0, 0.0, 0.0], "DD-r²SCAN": [1.2, 1.2, 1.2, 0.0, 0.0, 0.0], "r²SCAN": [1.1, 1.1, 1.1, 0.0, 0.0, 0.0]}, "relaxation_volume_Å3": {"HSE06": 2.0, "DD-r²SCAN": 2.6, "r²SCAN": 2.4}, "relaxation_volume_with_the_Fermi_level_at_the_conduction_band_Å3": {"HSE06": -16.7, "DD-r²SCAN": -15.6, "r²SCAN": -15.3}, "slopes_of_the_formation_energy": {"meV_per_%_of_biaxial_strain": {"(0 0 1), (0 1 0), (1 0 0)": {"HSE06": -11, "DD-r²SCAN": -14, "r²SCAN": -12}}, "meV_per_%_of_strain_under_uniaxial_stress": {"[1 1 0], [1 -1 0], [1 0 -1], [0 1 1], [0 1 -1], [1 0 1]": {"HSE06": -5, "DD-r²SCAN": -7, "r²SCAN": -6}}}}], "levels": [{"transition": "(+1/0)", "above_the_valence_band_eV": {"HSE06": 0.8, "DD-r²SCAN": 0.88, "r²SCAN": 0.69}, "growth_of_its_distance_from_the_valence_band_meV_per_GPa": {"HSE06": -14, "DD-r²SCAN": -14, "r²SCAN": -15}, "growth_of_its_distance_from_the_conduction_band_meV_per_GPa": {"HSE06": 131, "DD-r²SCAN": 128, "r²SCAN": 125}}, {"transition": "(0/-1)", "notes": ["In r²SCAN it lies outside the gap."], "above_the_valence_band_eV": {"HSE06": 1.24, "DD-r²SCAN": 1.25, "r²SCAN": 1.01}, "growth_of_its_distance_from_the_valence_band_meV_per_GPa": {"HSE06": -3, "DD-r²SCAN": -3, "r²SCAN": -4}, "growth_of_its_distance_from_the_conduction_band_meV_per_GPa": {"HSE06": 120, "DD-r²SCAN": 117, "r²SCAN": 115}}], "agreement_of_the_methods": "Each of the defect's volumes and slopes has 3 methods. Of the 14 that aren't close to zero, they agree on every sign, and their range is a median 14% of the largest size. They agree on the order of the charges' volumes.", "series_in_HSE06": {"hydrostatic_pressure": {"volume_change_%": [-1.5, 0.0, 1.5], "pressure_GPa": [1.12, 0.0, -1.04], "band_gap_eV": [1.413, 1.285, 1.158], "charge_+1": {"change_in_formation_energy_meV": [33, 0, -30], "the_same_at_the_conduction_band_meV": [161, 0, -157], "mean_distance_from_Mo_to_its_4_nearest_As_Å": [2.462, 2.471, 2.48]}, "charge_0": {"change_in_formation_energy_meV": [18, 0, -16], "mean_distance_from_Mo_to_its_4_nearest_As_Å": [2.451, 2.46, 2.468]}, "charge_-1": {"change_in_formation_energy_meV": [15, 0, -14], "mean_distance_from_Mo_to_its_4_nearest_As_Å": [2.432, 2.44, 2.449]}, "(+1/0)_above_the_valence_band_eV": [0.789, 0.804, 0.818], "(0/-1)_above_the_valence_band_eV": [1.238, 1.242, 1.243], "notes": ["At +1.5%, (0/-1) lies in the conduction band, so the charge -1 isn't stable in the gap there, though the supercell holds it."]}, "biaxial_strain_on_(0 0 1)_unless_another_is_named": {"strain_%": [-2.0, -1.0, 0.0, 1.0, 2.0], "stress_GPa": [-2.67, -1.29, 0.0, 1.2, 2.32], "volume_change_per_unit_strain": 1.15, "band_gap_eV": [1.392, 1.342, 1.285, 1.114, 0.947], "rise_of_the_valence_top_beyond_its_mean_slope_meV": [82, 39, 0, 72, 141], "what_spin–orbit_coupling_would_add_to_that_rise_meV": [1, 1, 0, -29, -48], "charge_+1": {"change_in_formation_energy_meV": [121, 61, 0, 46, 85], "the_same_at_the_conduction_band_meV": [228, 118, 0, -125, -253], "mean_distance_from_Mo_to_its_4_nearest_As_Å": [2.458, 2.464, 2.471, 2.478, 2.485]}, "charge_0": {"plane": ["(0 0 1)", "(0 0 1)", null, "(0 1 0)", "(0 1 0)"], "change_in_formation_energy_meV": [-11, -3, 0, -23, -49], "mean_distance_from_Mo_to_its_4_nearest_As_Å": [2.448, 2.454, 2.46, 2.467, 2.474]}, "charge_-1": {"change_in_formation_energy_meV": [-66, -29, 0, -84, -165], "mean_distance_from_Mo_to_its_4_nearest_As_Å": [2.428, 2.434, 2.44, 2.447, 2.455]}, "(+1/0)_above_the_valence_band_eV": [0.673, 0.74, 0.804, 0.735, 0.67], "(0/-1)_above_the_valence_band_eV": [1.186, 1.215, 1.242, 1.181, 1.126], "notes": ["At +1% and +2%, (0/-1) lies in the conduction band, so the charge -1 isn't stable in the gap there, though the supercell holds it."]}, "uniaxial_stress_along_[1 1 0]_unless_another_is_named": {"strain_%": [-1.0, 0.0, 1.0], "stress_GPa": [-1.25, 0.0, 1.19], "volume_change_per_unit_strain": 0.56, "band_gap_eV": [1.27, 1.285, 1.2], "rise_of_the_valence_top_beyond_its_mean_slope_meV": [59, 0, 34], "what_spin–orbit_coupling_would_add_to_that_rise_meV": [-24, 0, -7], "charge_+1": {"change_in_formation_energy_meV": [70, 0, 21], "the_same_at_the_conduction_band_meV": [55, 0, -64], "mean_distance_from_Mo_to_its_4_nearest_As_Å": [2.468, 2.471, 2.474]}, "charge_0": {"direction": ["[1 1 0]", null, "[1 0 -1]"], "change_in_formation_energy_meV": [-2, 0, -11], "mean_distance_from_Mo_to_its_4_nearest_As_Å": [2.457, 2.46, 2.463]}, "charge_-1": {"change_in_formation_energy_meV": [-55, 0, -40], "mean_distance_from_Mo_to_its_4_nearest_As_Å": [2.437, 2.44, 2.444]}, "(+1/0)_above_the_valence_band_eV": [0.733, 0.804, 0.772], "(0/-1)_above_the_valence_band_eV": [1.188, 1.242, 1.212], "notes": ["At +1%, (0/-1) lies in the conduction band, so the charge -1 isn't stable in the gap there, though the supercell holds it."]}}, "run_times": ["HSE06 relaxation and search for lower states of the perfect supercell, in the DFT code (256 atoms): 90 s on one H200.", "HSE06 relaxation and search for lower states, in the DFT code, 3 runs (256 atoms): 99 to 459 s each on one H100.", "HSE06 relaxations and searches for lower states under strain of the perfect supercell, in the DFT code, 5 runs (256 atoms): 169 to 315 s each on one H200.", "HSE06 relaxations and searches for lower states under strain, in the DFT code, 3 runs (256 atoms): 716 to 2,844 s each on one H100.", "r²SCAN relaxation and search for lower states of the perfect supercell, in the DFT code (256 atoms): 281 s on 32 vCPUs (AMD EPYC).", "r²SCAN relaxation, in the DFT code, 2 runs (256 atoms): 581 to 720 s each on 32 vCPUs (AMD EPYC 9755).", "HSE06 relaxation, in the DFT code, 2 runs (256 atoms): 75 to 121 s each on one H100.", "DD-r²SCAN relaxation and search for lower states of the perfect supercell, in the DFT code (256 atoms): 122 s on one H200.", "DD-r²SCAN relaxation and search for lower states, in the DFT code, 3 runs (256 atoms): 120 to 453 s each on one H100.", "r²SCAN relaxation and search for lower states, in the DFT code, 3 runs (256 atoms): 995 to 4,199 s each on 32 vCPUs (AMD EPYC 9755, Intel Xeon 6975P-C)."]}